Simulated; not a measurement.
{"property": "nucleation of a metal on a surface: a small cluster, flat against heaped", "metal": "Mg", "atoms": 3, "substrate": "bare rutile TiO₂(110)", "series": ["Mg clusters on bare rutile TiO₂(110), by the number of atoms", "Clusters of 3 atoms on bare rutile TiO₂(110), by the metal", "Clusters of 3 Mg atoms, by the substrate"], "slab": "The slab was cut from the bulk crystal, with 3 trilayers, of which the lowest is held. Its back has split water, which stands in for the crystal below. Its cell has 126 atoms. Binding on this face swings with the number of layers. The slab's highest filled level lies in its lower half, about 0.3 eV inside the upper half's gap.", "method": "Plane-wave PAW DFT, with a dipole correction, a 2×2 k-mesh and 0.03 eV of Gaussian smearing, from which the energies are extrapolated to none. r²SCAN+rVV10 (cutoff 570 eV) chose the structures. PBEsol (510 eV) and rev-vdW-DF2 (510 eV) relaxed those again wherever they give a value, with no wider search. All are on r²SCAN+rVV10's lattice. In the DFT code each final energy had a search for lower electronic states with collinear spins, which doesn't try every magnetic order. There is no spin–orbit, zero-point or thermal term, and no vibrations were calculated. The free atom is in each method's lowest state, which needn't be the real atom's.", "search": "The learned potentials PET-MAD-S v1.6.0 and PET-OMat-S v1.0.0 (with D3) and a third one relaxed 390 random, grown and altered starts, and any that split or came within 4.3 Å of its periodic image was dropped. r²SCAN+rVV10 at 450 eV on a 1×1 k-mesh shifted off Γ began to relax 18 of their low structures, and went on with 7, of which 3 had the full settings. A potential also chose some of the relaxations' steps, but every structure here ends on DFT's own forces (at most 0.06 eV/Å, or 0.08 in the other relaxed methods).", "definitions": "A cluster is heaped if an atom sits on top of others, or stands over 1.2 Å above one and clearly further from the slab, so an upright one counts. Any other is called flat, and can be tilted, puckered or even three-dimensional. Either may be a saddle. One under which a bond of the slab has parted counts apart, as reacted. Reactions, alloying and defects weren't searched for. But for their difference, the energies are of the lower of flat and heaped, and a positive binding is a gain.", "known_errors": "This method missed our own marks against measurements. In r²SCAN+rVV10, dimers' binding on metals had a median error of 47% (0.09 eV; always guessing the measured median gives 34%), too strong in 6 of 14, with the right sign in 10 of 11 changes over 0.1 eV. Lone atoms' binding, nearly all on metals, had a median error of 26% (0.53 eV; always guessing the measured median gives 15%), too strong in 21 of 26, with the right sign in 48 of 62 changes over 0.1 eV. Whether the flat cluster of six is the lower gave the observed wetting in 50 of 59 pairs, and wrongly said 'wets' in 9 and 'does not wet' in 0, while guessing that metals alone are wetted gets 50. No nitride, silica or passivated face was among these. A search of twice the effort from another seed, on 25 random pairs of this sort, ended over 0.1 eV lower for 8 of 129 structures and as much higher for 1 (by at most 1.2 eV, or 11% of that one's binding against free atoms). It found 6 forms that the first hadn't, and missed 3. With a denser mesh (and a metal one layer thicker) or a wider sheet, the binding per atom of 12 clusters of four against free atoms moved by at most 0.09 eV (2%). Heaped less flat moved by at most 0.11 eV (10% of its mean size), but for one case whose new search missed the lowest heap, by 2.0 eV.", "doubts": ["Some of these results are doubtful; see the notes after them."], "energies_eV": {"heaped less flat, for the whole cluster (positive if flat is lower)": {"r²SCAN+rVV10": 1.03, "PBEsol": 0.91, "rev-vdW-DF2": 0.78}, "binding per atom, against lone adatoms": {"r²SCAN+rVV10": -0.03, "PBEsol": -0.13, "rev-vdW-DF2": -0.12}, "binding of the last atom, against a lone adatom": {"r²SCAN+rVV10": -0.23, "PBEsol": -0.43, "rev-vdW-DF2": -0.47}, "energy per atom over the bulk metal": {"r²SCAN+rVV10": -0.63, "PBEsol": -0.49, "rev-vdW-DF2": -0.68}, "binding per atom, against free atoms": {"r²SCAN+rVV10": 2.44, "PBEsol": 2.2, "rev-vdW-DF2": 2.05}}, "agreement_on_the_sign": {"heaped less flat, for the whole cluster (positive if flat is lower)": "all 3 methods agree", "binding per atom, against lone adatoms": "too close to tell, as a value is within 0.04 eV of zero"}, "structures_in_r²SCAN+rVV10": {"surface_cell_ang": [[10.97, 0.0], [3.31, 10.46]], "flat": {"shape": "planar", "raised_atoms": 0, "distances_between_neighbours_ang": [2.93, 3.8], "each_atom's_nearest_in_the_slab_ang": ["O 1.98, O 1.98, O 2.02", "O 2.01, O 2.03, O 2.08", "O 1.97, O 2.01, O 2.02"], "heights_over_the_clean_slab's_highest_atom_but_H_ang": [0.9, 0.89, 0.85], "largest_move_of_a_slab_atom_but_H_ang": 0.41, "bader_charge_e": 3.85, "atoms'_Hirshfeld_moments_muB": [0.3, 0.0, -0.3], "moment_of_the_cell_muB": -2.5, "work_function_eV": 3.42, "binding_within_the_cluster_lifted_off_and_frozen_eV": 0.21, "binding_of_that_frozen_cluster_to_the_slab_eV": 7.12, "distance_to_its_periodic_image_ang": 6.5, "atoms_from_its_middle_ang": ["Mg 0.73 2.25 0.02", "Mg -1.52 0.38 0.01", "Mg 0.79 -2.63 -0.03"], "nearest_slab_atoms_ang": ["O 2.59 -2.83 -0.83", "O -1.08 2.24 -0.79", "O 1.20 4.00 -0.78", "O -3.34 0.63 -0.80", "O 0.32 -4.45 -0.74", "O 0.36 -2.11 -1.93", "O 1.28 1.61 -1.82", "O -1.10 -0.15 -1.90", "Ti 0.03 3.41 -2.27", "Ti -2.41 1.65 -2.16", "Ti 1.62 -3.80 -2.32", "Ti 0.81 -0.22 -2.32", "Ti -1.63 -2.04 -2.33"]}, "heaped": {"shape": "planar", "raised_atoms": 1, "distances_between_neighbours_ang": [3.02, 3.02], "each_atom's_nearest_in_the_slab_ang": ["O 1.95, O 1.96, O 2.06", "O 1.95, O 1.96, O 2.06", "Ti 3.89"], "heights_over_the_clean_slab's_highest_atom_but_H_ang": [0.91, 0.91, 2.48], "largest_move_of_a_slab_atom_but_H_ang": 0.42, "bader_charge_e": 2.72, "atoms'_Hirshfeld_moments_muB": [0.3, 0.3, 0.3], "moment_of_the_cell_muB": 2.5, "work_function_eV": 3.15, "binding_within_the_cluster_lifted_off_and_frozen_eV": 0.23, "binding_of_that_frozen_cluster_to_the_slab_eV": 6.07, "distance_to_its_periodic_image_ang": 6.3, "atoms_from_its_middle_ang": ["Mg 2.44 -0.87 -0.52", "Mg -2.44 0.86 -0.52", "Mg 0.00 0.00 1.04"], "nearest_slab_atoms_ang": ["O 1.98 -2.55 -1.41", "O -1.98 2.54 -1.41", "O -4.22 0.86 -1.34", "O 4.22 -0.87 -1.34", "O -1.91 0.11 -2.36", "O 1.91 -0.12 -2.37", "Ti -3.18 1.87 -2.88", "Ti 3.19 -1.88 -2.88"]}}, "lone_adatom": {"binding_against_the_free_atom_eV": {"r²SCAN+rVV10": 2.47, "PBEsol": 2.34, "rev-vdW-DF2": 2.17}, "in_r²SCAN+rVV10": {"each_atom's_nearest_in_the_slab_ang": ["O 1.89, O 1.89, O 1.93"], "heights_over_the_clean_slab's_highest_atom_but_H_ang": [0.8], "largest_move_of_a_slab_atom_but_H_ang": 0.47, "bader_charge_e": 1.75, "atoms'_Hirshfeld_moments_muB": [0.0], "moment_of_the_cell_muB": 0.9, "work_function_eV": 3.46}}, "free_atom's_unpaired_electrons": {"r²SCAN+rVV10": 0.0, "PBEsol": 0.0, "rev-vdW-DF2": 0.0, "HSE06+D3(BJ)": 0.0}, "bulk_metal_cohesive_energy_eV": {"r²SCAN+rVV10": 1.82, "PBEsol": 1.72, "rev-vdW-DF2": 1.37}, "clean_slab_in_r²SCAN+rVV10": {"band_edges_from_the_vacuum_on_a_2x2_mesh_through_Gamma_eV": [-7.53, -5.3]}, "other_runs": "Those of the lone adatom, the clean slab and the other references are in this pair's record of two atoms, and each smaller cluster's in its own.", "notes_on_the_results": {"doubts": ["The program questioned the state or energy of the lone adatom in HSE06+D3(BJ) (excitonic_instability), the flat cluster of 2 in HSE06+D3(BJ) (changed_filling, excitonic_instability), the heaped cluster in PBEsol (unconfirmed_state) and the heaped cluster in rev-vdW-DF2 (unconfirmed_state)."]}, "run_times": ["relaxations with a learned potential, and not DFT, 4 runs (129 atoms): 1 to 28 s each on one shared H100.", "search for a cluster's structures on the learned potential PET-MAD-S v1.6.0 (129 atoms): 784 s on 8 vCPUs (Intel Xeon).", "search for a cluster's structures on the learned potential PET-OMat-S v1.0.0 (129 atoms): 465 s on 8 vCPUs (Intel Xeon).", "r²SCAN+rVV10 points of a first look at a cluster, in the DFT code, 10 runs (129 atoms): 13 to 26 s each on one H100.", "r²SCAN+rVV10 points of a first look at a cluster (first steps chosen on PET-MAD-S v1.6.0, corrected to them), in the DFT code, 4 runs (129 atoms): 23 to 36 s each on one H100.", "r²SCAN+rVV10 points of a first look at a cluster (first steps chosen on PET-OMat-S v1.0.0, corrected to them), in the DFT code, 4 runs (129 atoms): 21 to 26 s each on one H100.", "r²SCAN+rVV10 points that relax a cluster (first steps chosen on PET-OMat-S v1.0.0, corrected to them), in the DFT code, 3 runs (129 atoms): 24 to 43 s each on one H100.", "r²SCAN+rVV10 points that relax a cluster, in the DFT code (129 atoms): 38 s on one H100.", "r²SCAN+rVV10 points that relax a cluster (first steps chosen on PET-MAD-S v1.6.0, corrected to them), in the DFT code, 3 runs (129 atoms): 21 to 28 s each on one H100.", "r²SCAN+rVV10 points that relax a cluster, with the search for lower states, in the DFT code (129 atoms): 134 s on one H100.", "r²SCAN+rVV10 points that relax a cluster, with the search for lower states (first steps chosen on PET-MAD-S v1.6.0, corrected to them), in the DFT code, 2 runs (129 atoms): 109 to 116 s each on one H100.", "PBEsol points that relax a cluster, with the search for lower states, in the DFT code (129 atoms): 49 s on one H100.", "rev-vdW-DF2 points that relax a cluster, with the search for lower states, in the DFT code (129 atoms): 62 s on one H100.", "r²SCAN+rVV10 single points of a cluster lifted off its slab, with the search for lower states, in the DFT code, 2 runs (3 atoms): 10 s each on one H100.", "PBEsol points that relax a cluster, with the search for lower states (first steps chosen on PET-MAD-S v1.6.0, corrected to them), in the DFT code (129 atoms): 80 s on one H100.", "rev-vdW-DF2 points that relax a cluster, with the search for lower states (first steps chosen on PET-MAD-S v1.6.0, corrected to them), in the DFT code (129 atoms): 84 s on one H100."]}